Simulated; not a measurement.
{"subject": "Diffusion of O along the coincidence interface of Mo(110) with Si-terminated 3C-SiC(111)", "series": ["Solutes and the host's own atoms diffusing along the coincidence interface of Mo(110) with Si-terminated 3C-SiC(111), in which the moving element changes", "Diffusion of O along interfaces of Mo (bcc), in which the liner or cap changes"], "method": "Plane-wave PAW r²SCAN, at a cutoff of 540 eV, with no spin–orbit coupling, zero-point energy, tunnelling or entropy. The periodic cell has 150 sites and one defect, 8.2 Å from its images. Its size is fixed, as are the atoms at its second interface, 13.0 Å away through the Mo and 10.1 Å on the other side. The perfect crystal's cell has 128 sites, and meshes that are about as dense. A learned potential proposed the defect's forms and the hops between them, some of several atoms at once, from 4.5 Å into the Mo, where heights are negative, to 1.0 Å beyond the interface. The guest wasn't tried on the sites of the SiC or inside that, where it may lie lower. An optimiser of ours then relaxed on r²SCAN's forces the forms that might be lowest, and the forms and saddles of the lowest routes, aiming at 0.03 eV/Å, on 5 k-points and with a Gaussian smearing of 0.25 eV. Those runs had no spin. Hops in which atoms pass from site to site in a ring round the cell were left out. Each relaxed hop was traced from end to end, in steps that move no atom by more than about 1 Å, so a short one may have no points but its ends and its top. No frequencies were calculated. Each energy is a single point on 30 k-points, with a search for lower electronic states, extrapolated from a smearing of 0.15 eV. There the program solves a few k-points and interpolates to the rest, and the search's trials take a coarser mesh. The other methods are such single points on r²SCAN's deciding structures, on 30 k-points, scaled to their own volume of Mo: PBEsol (510 eV, lengths × 0.9932) and RPBE (510 eV, lengths × 1.008). Lengths, charges and moments are r²SCAN's. A route is a chain of hops that carries O on without end, at least partly along the named direction, and its migration barrier is its highest point over that defect's lowest form. Each activation energy counts from the lowest state in its own cell, so where the interface binds the mover it can have a higher one than the crystal and still carry more. An activation energy adds the cost of forming that defect from the lowest state of O in the same cell, with the host's atoms taken from or given to the perfect crystal. O was made to travel only as an interstitial.", "known_errors": "In random cases without a gap, a second search, twice as hard and on another potential, changed the easiest direction's value by 0.03 eV on average (2% of the mean value), and by over 0.1 eV in 4 of 32, and the other direction's by 0.02 eV on average (1% of the mean value), and by over 0.1 eV in 3 of 32. In tests, mostly of metals' grain boundaries, a new search in a cell of about twice the area changed the easiest direction's value by 0.15 eV on average (8% of the mean value), and by over 0.1 eV in 7 of 12, and the other direction's by 0.13 eV on average (6% of the mean value), and by over 0.1 eV in 3 of 11. One ordered boundary or interface at 0 K isn't a real one, which is more disordered and has many routes.", "lab_check": "This sort missed its lab check, of activation energies along wires' interfaces. Differences between liners or caps were off by 0.39 eV, or 128% of their measured size. Real liners and caps are often amorphous, and ours are crystals.", "clean_interface": {"method": "r²SCAN", "surface_cells_of_wire_and_partner": [6, 5], "angle_between_their_shortest_lattice_vectors_deg": 19.5, "wire_strain_percent": 0, "partner_principal_strains_percent": [2.3, 0.2], "wire_thickness_A": 13.0, "partner_thickness_A": 10.2, "wire_atoms_in_a_full_layer": 12, "wire_atoms_added_at_the_interface": -2, "wires_outer_layers": [{"atoms": 10, "spacing_from_the_partners_first_layer_A": 1.9}], "pairs_across_the_interface": {"Mo-C": {"shortest_A": 2.52, "within_2.76_A": {"pairs_per_nm2": 11.9, "mean_A": 2.53}}, "Mo-Si": {"shortest_A": 2.52, "within_3.18_A": {"pairs_per_nm2": 35.6, "mean_A": 2.62}}}, "work_of_separation_J_m2": 4.15, "parted_face": "The faces keep the interface's own arrangement or number of atoms, so they aren't both perfect.", "work_of_adhesion_against_a_perfect_face_J_m2": 3.71, "work_of_parting_one_layer_within_the_wire_J_m2": 5.89, "found_by": "learned potentials' searches over translations and the number of the wire's atoms, with the lowest forms relaxed in r²SCAN. The orientation and termination were chosen, and the interface was kept sharp."}, "doubts": ["Some of these results are doubtful; see the notes after them."], "in_the_perfect_crystal": [{"defect": "O on a site", "searched": {"PET-MAD": {"starts": 5, "forms": 1}, "r²SCAN": {"forms": 1}}, "forms": [{"form": "A", "O": {"neighbours_A": {"Mo": [2.03, 2.18, 2.19, 2.19, 2.19]}, "next_atom_beyond_those_A": 3.43, "Voronoi_volume_A3": 13.4, "from_the_nearest_Mo_site_A": 1.3, "Bader_charge_e": -1.2}, "over_the_lowest_form_eV": {"r²SCAN": 0.0}}], "lowest_form_over_the_lowest_state_of_O_here_eV": {"r²SCAN": 0.33, "PBEsol": 0.28, "RPBE": 0.25}}, {"defect": "O as an interstitial", "searched": {"PET-MAD": {"starts": 22, "forms": 2, "paths": 24}, "r²SCAN": {"forms": 1, "paths": 1, "further_tops_looked_at": 3}}, "forms": [{"form": "A", "O": {"neighbours_A": {"Mo": [1.93, 1.93, 2.19, 2.22, 2.27, 2.31]}, "next_atom_beyond_those_A": 3.49, "Voronoi_volume_A3": 9.8, "Bader_charge_e": -1.29}, "over_the_lowest_form_eV": {"r²SCAN": 0.02}}], "lowest_form_over_the_lowest_state_of_O_here_eV": {"r²SCAN": 0.0, "PBEsol": 0.0, "RPBE": 0.0}, "main_hops": [{"hop": 1, "between_forms": ["A", "A"], "atoms_that_move_A": [["O", 1.63]], "O_at_the_top": {"neighbours_A": {"Mo": [1.95, 1.96, 1.97, 1.97]}, "next_atom_beyond_those_A": 2.86, "Voronoi_volume_A3": 10.2, "Bader_charge_e": -1.24}, "top_over_its_two_ends_eV": {"r²SCAN": [-0.02, -0.02]}, "top_over_the_lowest_form_eV": {"r²SCAN": 0.0}}], "lowest_route_in_any_direction": {"hops_in_a_repeat": 2, "repeat_A": 3.15, "highest_hop": 1, "migration_barrier_eV": {"r²SCAN": 0.02, "PBEsol": 0.07, "RPBE": 0.1}}}], "at_the_interface": [{"defect": "O on a site", "searched": {"PET-MAD": {"starts": 27, "forms": 13}, "r²SCAN": {"forms": 2}}, "forms": [{"form": "A", "O": {"height_A": -1.93, "neighbours_A": {"Mo": [2.04, 2.07, 2.07, 2.1]}, "next_atom_beyond_those_A": 3.04, "Voronoi_volume_A3": 14.3, "from_the_nearest_Mo_site_A": 1.23, "Bader_charge_e": -1.17}, "over_the_lowest_form_eV": {"r²SCAN": 0.0}}], "lowest_form_over_the_lowest_state_of_O_here_eV": {"r²SCAN": 0.59, "PBEsol": 0.36, "RPBE": 0.4}}, {"defect": "O as an interstitial", "searched": {"PET-MAD": {"starts": 182, "forms": 53, "paths": 606}, "r²SCAN": {"forms": 10, "paths": 10, "further_tops_looked_at": 18}}, "forms": [{"form": "A", "O": {"height_A": -0.48, "neighbours_A": {"Si": [1.65]}, "next_atom_beyond_those_A": 2.12, "Voronoi_volume_A3": 12.3, "Bader_charge_e": -1.5}, "over_the_lowest_form_eV": {"r²SCAN": 0.0}}, {"form": "B", "O": {"height_A": -0.47, "neighbours_A": {"Si": [1.65]}, "next_atom_beyond_those_A": 2.12, "Voronoi_volume_A3": 12.3, "Bader_charge_e": -1.51}, "over_the_lowest_form_eV": {"r²SCAN": 0.02}}, {"form": "C", "O": {"height_A": -0.46, "neighbours_A": {"Si": [1.66]}, "next_atom_beyond_those_A": 2.09, "Voronoi_volume_A3": 12.0, "Bader_charge_e": -1.51}, "over_the_lowest_form_eV": {"r²SCAN": 0.02}}, {"form": "D", "O": {"height_A": -0.5, "neighbours_A": {"Si": [1.67]}, "next_atom_beyond_those_A": 2.11, "Voronoi_volume_A3": 12.2, "Bader_charge_e": -1.51}, "over_the_lowest_form_eV": {"r²SCAN": 0.46}}, {"form": "E", "O": {"height_A": -1.54, "neighbours_A": {"Mo": [2.12, 2.12, 2.16, 2.18, 2.19]}, "next_atom_beyond_those_A": 3.06, "Voronoi_volume_A3": 12.0, "Bader_charge_e": -1.23}, "over_the_lowest_form_eV": {"r²SCAN": 0.54}}, {"form": "F", "O": {"height_A": -0.49, "neighbours_A": {"Si": [1.67], "Mo": [2.11, 2.12, 2.12]}, "next_atom_beyond_those_A": 2.75, "Voronoi_volume_A3": 11.7, "Bader_charge_e": -1.51}, "over_the_lowest_form_eV": {"r²SCAN": 0.6}}, {"form": "G", "O": {"height_A": -1.19, "neighbours_A": {"Mo": [2.02, 2.05, 2.07, 2.11]}, "next_atom_beyond_those_A": 2.7, "Voronoi_volume_A3": 11.7, "Bader_charge_e": -1.21}, "over_the_lowest_form_eV": {"r²SCAN": 0.83}}, {"form": "H", "O": {"height_A": -0.62, "neighbours_A": {"Mo": [2.06, 2.08, 2.08], "Si": [2.35, 2.42, 2.48]}, "next_atom_beyond_those_A": 2.8, "Voronoi_volume_A3": 11.3, "Bader_charge_e": -1.26}, "over_the_lowest_form_eV": {"r²SCAN": 0.89}}], "lowest_form_over_the_lowest_state_of_O_here_eV": {"r²SCAN": 0.0, "PBEsol": 0.0, "RPBE": 0.0}, "main_hops": [{"hop": 1, "between_forms": ["A", "B"], "atoms_that_move_A": [["O", 3.21]], "O_at_the_top": {"height_A": -0.57, "neighbours_A": {"Si": [2.03], "Mo": [2.05, 2.1, 2.1]}, "next_atom_beyond_those_A": 2.56, "Voronoi_volume_A3": 11.2, "Bader_charge_e": -1.33}, "top_over_its_two_ends_eV": {"r²SCAN": [1.36, 1.34]}, "top_over_the_lowest_form_eV": {"r²SCAN": 1.36}}, {"hop": 2, "between_forms": ["A", "E"], "atoms_that_move_A": [["O", 2.07]], "O_at_the_top": {"height_A": -0.44, "neighbours_A": {"Si": [1.75], "Mo": [2.04, 2.09, 2.25]}, "next_atom_beyond_those_A": 2.58, "Voronoi_volume_A3": 11.2, "Bader_charge_e": -1.47}, "top_over_its_two_ends_eV": {"r²SCAN": [1.46, 0.92]}, "top_over_the_lowest_form_eV": {"r²SCAN": 1.46}}, {"hop": 3, "between_forms": ["D", "H"], "atoms_that_move_A": [["O", 1.65]], "O_at_the_top": {"height_A": -0.42, "neighbours_A": {"Si": [1.73], "Mo": [2.08, 2.14]}, "next_atom_beyond_those_A": 2.58, "Voronoi_volume_A3": 11.8, "Bader_charge_e": -1.49}, "top_over_its_two_ends_eV": {"r²SCAN": [1.05, 0.61]}, "top_over_the_lowest_form_eV": {"r²SCAN": 1.51}}, {"hop": 4, "between_forms": ["G", "D"], "atoms_that_move_A": [["O", 1.99]], "O_at_the_top": {"height_A": -0.4, "neighbours_A": {"Si": [1.71], "Mo": [2.08, 2.09]}, "next_atom_beyond_those_A": 2.6, "Voronoi_volume_A3": 12.0, "Bader_charge_e": -1.5}, "top_over_its_two_ends_eV": {"r²SCAN": [0.83, 1.2]}, "top_over_the_lowest_form_eV": {"r²SCAN": 1.66}}, {"hop": 5, "between_forms": ["E", "B"], "atoms_that_move_A": [["O", 2.32]], "O_at_the_top": {"height_A": -0.38, "neighbours_A": {"Si": [1.73], "Mo": [2.05, 2.08, 2.26]}, "next_atom_beyond_those_A": 2.56, "Voronoi_volume_A3": 11.0, "Bader_charge_e": -1.47}, "top_over_its_two_ends_eV": {"r²SCAN": [1.14, 1.66]}, "top_over_the_lowest_form_eV": {"r²SCAN": 1.68}}, {"hop": 6, "between_forms": ["H", "F"], "atoms_that_move_A": [["O", 1.75]], "O_at_the_top": {"height_A": -0.4, "neighbours_A": {"Si": [1.73], "Mo": [2.07, 2.1]}, "next_atom_beyond_those_A": 2.58, "Voronoi_volume_A3": 11.5, "Bader_charge_e": -1.48}, "top_over_its_two_ends_eV": {"r²SCAN": [0.82, 1.11]}, "top_over_the_lowest_form_eV": {"r²SCAN": 1.71}}, {"hop": 7, "between_forms": ["E", "F"], "atoms_that_move_A": [["O", 2.04]], "O_at_the_top": {"height_A": -0.36, "neighbours_A": {"Si": [1.7], "Mo": [2.05, 2.08]}, "next_atom_beyond_those_A": 2.58, "Voronoi_volume_A3": 11.6, "Bader_charge_e": -1.5}, "top_over_its_two_ends_eV": {"r²SCAN": [1.29, 1.23]}, "top_over_the_lowest_form_eV": {"r²SCAN": 1.83}}], "lowest_route_along_[-111]": {"hops_in_a_repeat": 3, "repeat_A": {"[-111]": 5.46, "[1-12]": 0.0}, "highest_hop": 5, "migration_barrier_eV": {"r²SCAN": 1.68, "PBEsol": 1.51, "RPBE": 1.5}}, "lowest_route_along_[1-12]": {"hops_in_a_repeat": 6, "repeat_A": {"[-111]": 2.73, "[1-12]": 7.72}, "highest_hop": 7, "migration_barrier_eV": {"r²SCAN": 1.83, "PBEsol": 1.77, "RPBE": 1.62}}}], "result": {"in the perfect crystal": {"carried_in_r²SCAN_by": "O as an interstitial", "activation_energy_eV": {"r²SCAN": 0.02, "PBEsol": 0.07, "RPBE": 0.1}}, "along [-111]": {"carried_in_r²SCAN_by": "O as an interstitial", "activation_energy_eV": {"r²SCAN": 1.68, "PBEsol": 1.51, "RPBE": 1.5}}, "along [1-12]": {"carried_in_r²SCAN_by": "O as an interstitial", "activation_energy_eV": {"r²SCAN": 1.83, "PBEsol": 1.77, "RPBE": 1.62}}, "segregation_energy_eV_negative_if_bound": {"r²SCAN": -2.4, "PBEsol": -2.04, "RPBE": -2.12}, "easiest_top_over_the_lowest_state_in_the_perfect_crystal_eV": {"r²SCAN": -0.72, "PBEsol": -0.54, "RPBE": -0.62}, "easiest_direction_less_the_perfect_crystal_eV": {"r²SCAN": 1.66, "PBEsol": 1.44, "RPBE": 1.4}, "agreement": "The methods agree on the sign. In r²SCAN, PBEsol and RPBE the activation energy is higher along the interface. They span 0.26 eV, or 16% of the largest.", "with_the_segregation_energy_counted": {"about": "That difference plus the segregation energy is the change in the activation energy of the flux of O, while it's dilute and in equilibrium with the perfect crystal. A strongly bound one soon fills its sites, and then gains less.", "easiest_direction_less_the_perfect_crystal_eV": {"r²SCAN": -0.75, "PBEsol": -0.61, "RPBE": -0.72}, "agreement": "The methods agree on the sign. In r²SCAN, PBEsol and RPBE that flux has a lower activation energy along the interface. They span 0.14 eV, or 19% of the largest."}, "log10_rates": {"about": "The common logarithm of (kT/h) exp(−E/kT), per second, with that activation energy as E. The prefactor is assumed, and entropies and correlation are left out, so it may be off by a few powers of ten.", "at_100_C": {"easiest direction": {"r²SCAN": -9.8, "PBEsol": -7.5, "RPBE": -7.4, "spread": 2.4}, "perfect crystal": {"r²SCAN": 12.6, "PBEsol": 11.9, "RPBE": 11.5, "spread": 1.1}}, "at_400_C": {"easiest direction": {"r²SCAN": 0.6, "PBEsol": 1.8, "RPBE": 1.9, "spread": 1.3}, "perfect crystal": {"r²SCAN": 13.0, "PBEsol": 12.6, "RPBE": 12.4, "spread": 0.6}}}}, "structures": {"of": "O as an interstitial, at the interface, relaxed in r²SCAN", "cell_A": [[-2.7286, 7.7175, 0.0], [-10.9142, 0.0, 0.0], [0.1092, -0.5503, 23.1472]], "interface_at_z_A": 11.57, "symbols": "Mo Mo Mo Mo Mo Mo Mo Mo Mo Mo Mo Mo Si Si Si Si Si Si Si Si Si Si C C C C C C C C C C Mo Mo Mo Mo Mo Mo Mo Mo Mo Mo Mo Mo Mo Mo Mo Mo Mo Mo Mo Mo Mo Mo Mo Mo Mo Mo Mo Mo Mo Mo Mo Mo Mo Mo Mo Mo Mo Mo Mo Mo Mo Mo Mo Mo Mo Mo Mo Mo Si Si Si Si Si Si Si Si Si Si C C C C C C C C C C Si Si Si Si Si Si Si Si Si Si C C C C C C C C C C Si Si Si Si Si Si Si Si Si Si C C C C C C C C C C Mo Mo Mo Mo Mo Mo Mo Mo Mo Mo O", "lowest_form_A": [[1.3, -2.69, 22.59], [3.32, -7.82, 22.62], [2.3, -5.28, 22.69], [4.06, -2.7, 22.7], [6.01, -7.83, 22.69], [5.06, -5.27, 22.64], [6.76, -2.69, 22.59], [8.78, -7.82, 22.62], [7.76, -5.28, 22.69], [9.51, -2.7, 22.7], [11.47, -7.83, 22.69], [10.52, -5.27, 22.64], [2.73, -4.57, 20.08], [2.73, -1.49, 20.02], [5.46, -6.15, 20.09], [5.44, -3.02, 20.08], [8.15, -7.68, 20.03], [8.19, -4.57, 20.08], [8.18, -1.49, 20.02], [10.92, -6.15, 20.09], [10.9, -3.02, 20.08], [2.69, -7.68, 20.03], [3.64, -3.02, 20.58], [6.36, -7.69, 20.55], [6.38, -4.57, 20.77], [6.39, -1.48, 20.67], [9.07, -6.13, 20.8], [9.09, -3.02, 20.58], [11.82, -7.69, 20.55], [11.84, -4.57, 20.77], [0.93, -1.48, 20.67], [3.62, -6.13, 20.8], [11.28, -3.41, 1.71], [10.4, -0.84, 1.72], [12.22, -5.98, 1.68], [3.08, -3.43, 1.66], [2.17, -0.86, 1.71], [4.03, -6.0, 1.71], [5.82, -3.41, 1.7], [4.94, -0.84, 1.72], [6.76, -5.98, 1.68], [8.54, -3.43, 1.67], [7.63, -0.86, 1.71], [9.48, -6.0, 1.71], [10.38, -4.7, 3.9], [9.46, -2.11, 3.93], [11.28, -7.27, 3.93], [2.18, -4.7, 3.92], [1.28, -2.13, 3.92], [3.08, -7.27, 3.91], [4.91, -4.7, 3.9], [4.0, -2.11, 3.92], [5.82, -7.27, 3.93], [7.64, -4.7, 3.91], [6.74, -2.13, 3.91], [8.55, -7.27, 3.91], [9.44, -5.97, 6.13], [8.57, -3.41, 6.11], [7.62, -0.82, 6.12], [12.18, -5.98, 6.13], [11.27, -3.42, 6.13], [10.36, -0.84, 6.14], [3.98, -5.98, 6.14], [3.1, -3.42, 6.12], [2.16, -0.82, 6.11], [6.72, -5.96, 6.11], [5.81, -3.42, 6.11], [4.9, -0.83, 6.12], [8.43, -7.24, 8.38], [7.68, -4.67, 8.34], [6.78, -2.15, 8.26], [11.15, -7.22, 8.41], [10.35, -4.68, 8.38], [9.5, -2.06, 8.41], [3.0, -7.28, 8.41], [2.21, -4.7, 8.37], [1.3, -2.19, 8.34], [5.71, -7.2, 8.39], [4.89, -4.68, 8.34], [4.02, -2.06, 8.33], [2.73, -7.7, 12.58], [2.7, -4.62, 12.51], [2.7, -1.53, 12.53], [5.44, -6.17, 12.53], [5.42, -3.06, 12.75], [8.2, -7.71, 12.54], [8.14, -4.62, 12.52], [8.15, -1.54, 12.53], [10.9, -6.16, 12.54], [10.88, -3.07, 12.51], [3.63, -6.16, 13.16], [3.61, -3.08, 13.19], [6.36, -7.71, 13.16], [6.35, -4.62, 13.19], [6.36, -1.53, 13.21], [9.08, -6.16, 13.15], [9.08, -3.08, 13.15], [11.81, -7.71, 13.16], [11.82, -4.61, 13.15], [0.9, -1.53, 13.18], [0.9, -1.52, 15.06], [3.62, -6.15, 15.05], [3.6, -3.07, 15.08], [6.36, -7.7, 15.05], [6.36, -4.62, 15.08], [6.36, -1.51, 15.09], [9.08, -6.14, 15.04], [9.08, -3.06, 15.04], [11.81, -7.69, 15.05], [11.8, -4.61, 15.04], [4.54, -7.69, 15.64], [4.53, -4.61, 15.67], [4.54, -1.52, 15.66], [7.27, -6.16, 15.66], [7.27, -3.07, 15.66], [10.0, -7.68, 15.66], [9.99, -4.6, 15.65], [10.0, -1.52, 15.65], [12.72, -6.15, 15.65], [1.8, -3.07, 15.66], [1.81, -3.06, 17.56], [4.54, -7.68, 17.54], [4.53, -4.59, 17.57], [4.54, -1.52, 17.56], [7.26, -6.14, 17.57], [7.27, -3.06, 17.56], [10.0, -7.67, 17.55], [9.99, -4.59, 17.56], [9.99, -1.51, 17.55], [12.72, -6.14, 17.56], [2.72, -1.51, 18.12], [5.44, -6.13, 18.18], [5.47, -3.06, 18.17], [8.2, -7.68, 18.15], [8.18, -4.61, 18.18], [8.18, -1.51, 18.12], [10.9, -6.12, 18.18], [10.92, -3.05, 18.17], [2.74, -7.68, 18.14], [2.72, -4.61, 18.18], [9.0, -3.16, 10.61], [3.3, -3.11, 10.47], [6.45, -1.25, 10.45], [0.81, -1.45, 10.61], [6.52, -7.75, 10.66], [11.99, -7.78, 10.67], [9.22, -6.11, 10.59], [3.68, -6.16, 10.59], [6.37, -4.83, 10.5], [11.77, -4.63, 10.61], [5.4, -3.05, 11.09]], "top_of_the_easiest_route_A": [[1.3, -2.69, 22.59], [3.32, -7.82, 22.62], [2.3, -5.28, 22.69], [4.06, -2.7, 22.7], [6.01, -7.83, 22.69], [5.06, -5.27, 22.64], [6.76, -2.69, 22.59], [8.78, -7.82, 22.62], [7.76, -5.28, 22.69], [9.51, -2.7, 22.7], [11.47, -7.83, 22.69], [10.52, -5.27, 22.64], [2.73, -4.57, 20.08], [2.73, -1.49, 20.02], [5.46, -6.15, 20.09], [5.44, -3.02, 20.08], [8.15, -7.68, 20.03], [8.19, -4.57, 20.08], [8.18, -1.49, 20.02], [10.92, -6.15, 20.09], [10.9, -3.02, 20.08], [2.69, -7.68, 20.03], [3.64, -3.02, 20.58], [6.36, -7.69, 20.55], [6.38, -4.57, 20.77], [6.39, -1.48, 20.67], [9.07, -6.13, 20.8], [9.09, -3.02, 20.58], [11.82, -7.69, 20.55], [11.84, -4.57, 20.77], [0.93, -1.48, 20.67], [3.62, -6.13, 20.8], [11.28, -3.43, 1.7], [10.4, -0.86, 1.71], [12.23, -6.0, 1.68], [3.09, -3.44, 1.66], [2.18, -0.88, 1.71], [4.03, -6.01, 1.71], [5.82, -3.42, 1.7], [4.94, -0.86, 1.72], [6.77, -6.0, 1.68], [8.55, -3.44, 1.66], [7.64, -0.87, 1.7], [9.49, -6.01, 1.71], [10.38, -4.73, 3.9], [9.47, -2.15, 3.92], [11.28, -7.3, 3.92], [2.19, -4.72, 3.92], [1.29, -2.16, 3.91], [3.1, -7.3, 3.91], [4.92, -4.73, 3.9], [4.01, -2.14, 3.93], [5.82, -7.3, 3.93], [7.64, -4.73, 3.91], [6.74, -2.16, 3.91], [8.55, -7.29, 3.91], [9.44, -6.01, 6.11], [8.57, -3.47, 6.11], [7.63, -0.85, 6.1], [12.19, -6.02, 6.13], [11.28, -3.46, 6.14], [10.38, -0.87, 6.11], [3.98, -6.0, 6.13], [3.11, -3.46, 6.14], [2.17, -0.87, 6.13], [6.72, -6.01, 6.12], [5.81, -3.45, 6.15], [4.9, -0.87, 6.12], [8.46, -7.31, 8.37], [7.67, -4.74, 8.38], [6.76, -2.21, 8.26], [11.21, -7.3, 8.33], [10.36, -4.79, 8.37], [9.53, -2.08, 8.3], [3.05, -7.31, 8.38], [2.24, -4.76, 8.41], [1.32, -2.27, 8.39], [5.7, -7.25, 8.33], [4.93, -4.71, 8.45], [4.01, -2.11, 8.36], [2.72, -7.65, 12.56], [2.68, -4.58, 12.54], [2.68, -1.47, 12.53], [5.44, -6.07, 12.51], [5.35, -2.99, 12.6], [8.16, -7.66, 12.55], [8.2, -4.6, 12.59], [8.09, -1.58, 12.64], [10.89, -6.15, 12.49], [10.86, -3.02, 12.55], [3.62, -6.1, 13.15], [3.57, -3.02, 13.18], [6.34, -7.63, 13.15], [6.35, -4.54, 13.16], [6.3, -1.48, 13.24], [9.09, -6.14, 13.16], [9.08, -3.06, 13.22], [11.78, -7.72, 13.11], [11.79, -4.59, 13.15], [0.88, -1.48, 13.18], [0.89, -1.49, 15.06], [3.62, -6.11, 15.05], [3.6, -3.03, 15.07], [6.34, -7.65, 15.04], [6.34, -4.57, 15.05], [6.32, -1.48, 15.1], [9.08, -6.13, 15.06], [9.08, -3.05, 15.09], [11.8, -7.68, 15.04], [11.79, -4.59, 15.04], [4.53, -7.65, 15.65], [4.53, -4.57, 15.66], [4.51, -1.48, 15.67], [7.26, -6.12, 15.65], [7.26, -3.04, 15.67], [9.99, -7.66, 15.66], [9.99, -4.59, 15.67], [10.0, -1.49, 15.66], [12.71, -6.13, 15.64], [1.79, -3.05, 15.66], [1.8, -3.04, 17.55], [4.54, -7.66, 17.55], [4.53, -4.57, 17.57], [4.52, -1.5, 17.56], [7.26, -6.12, 17.56], [7.26, -3.04, 17.56], [10.0, -7.66, 17.55], [9.99, -4.58, 17.57], [9.99, -1.5, 17.56], [12.71, -6.12, 17.56], [2.71, -1.5, 18.12], [5.44, -6.11, 18.18], [5.46, -3.04, 18.17], [8.19, -7.66, 18.15], [8.17, -4.59, 18.18], [8.17, -1.5, 18.12], [10.9, -6.11, 18.18], [10.92, -3.04, 18.17], [2.74, -7.66, 18.15], [2.71, -4.59, 18.17], [9.26, -3.17, 10.41], [3.46, -3.1, 10.61], [5.9, -1.39, 10.4], [0.79, -1.42, 10.64], [6.47, -7.74, 10.63], [12.18, -7.6, 10.57], [9.11, -6.08, 10.6], [3.73, -6.04, 10.59], [6.46, -4.28, 10.69], [11.79, -4.53, 10.67], [7.55, -2.37, 11.19]]}, "notes_on_the_results": {"doubts": ["For O as an interstitial, in the perfect crystal: its path is nearly flat, and in r²SCAN, PBEsol and RPBE the point that the search took for its top lies under its lowest form, so the energies count from that point, and the barrier is the size of their difference."]}, "run_times": ["search for forms and paths on the learned potential PET-MAD, 14 runs (128 to 151 atoms): 3 to 2,142 s each on 8 vCPUs (AMD EPYC, Intel Xeon).", "search for forms and paths on the learned potential PET-MAD (151 atoms): 4,003 s on 16 vCPUs (AMD EPYC).", "r²SCAN relaxations of forms, paths and saddles in the DFT code, 38 runs (128 to 151 atoms): 236 to 7,473 s each on 8 vCPUs (AMD EPYC, AMD EPYC 9755, Intel Xeon).", "r²SCAN single point, with a search for lower electronic states, in the DFT code, 19 runs (128 to 151 atoms): 33 to 68 s each on one H100.", "PBEsol stresses of the perfect crystal, for its lattice, in the DFT code (1 atoms): 5 s on 16 vCPUs (AMD EPYC).", "PBEsol single point, with a search for lower electronic states, in the DFT code, 7 runs (129 to 151 atoms): 21 to 43 s each on one H100.", "RPBE stresses of the perfect crystal, for its lattice, in the DFT code (1 atoms): 4 s on 16 vCPUs (AMD EPYC).", "RPBE single point, with a search for lower electronic states, in the DFT code, 6 runs (129 to 151 atoms): 20 to 46 s each on one H100.", "r²SCAN single point, with a search for lower electronic states, in the DFT code, 2 runs (128 to 150 atoms): 411 to 678 s each on 16 vCPUs (Intel Xeon).", "PBEsol single point, with a search for lower electronic states, in the DFT code, 3 runs (128 to 150 atoms): 219 to 408 s each on 16 vCPUs (AMD EPYC, Intel Xeon).", "RPBE single point, with a search for lower electronic states, in the DFT code, 4 runs (128 to 150 atoms): 174 to 601 s each on 16 vCPUs (AMD EPYC, AMD EPYC 9755, Intel Xeon)."]}